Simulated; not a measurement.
{"property": "migration barrier, by several methods", "host": "SiGe", "host_structure": "ordered zinc-blende", "defect": "interstitial F", "charge": -1, "unpaired_electrons": 0, "definition": "The highest point of the lowest path that was found on which the guest can travel without end in at least one direction, counted from the defect's lowest form (a form is a relaxed local minimum), at a fixed charge and spin. As for diffusion in equilibrium, the path needn't pass through that form, though a guest that starts there has to get out of it first. The guest may take a host atom's site while that atom stays beside it (within 3.3 Å for the lowest form, unless the path has a lower one, and about 4.7 Å on the way, or 0.3 Å more in the larger cell). It leaves out the energy to form the defect, and any trapping at others. That path is r²SCAN's, for travel in all three dimensions. A rough first look in r²SCAN tried the charges +1 and −1. This one was taken as the lowest of those over part of the gap. It needn't be the stable one at a given Fermi level.", "in_every_method": "The structures are r²SCAN's, in fixed supercells on the host's r²SCAN lattice, and the other methods' values are at those. A method shares the doubts of those that it builds on. There is no zero-point, thermal or spin–orbit term, and the two functionals have no added dispersion term. The values are for supercells with no spin polarisation, and a state with opposite moments on two parts of the defect can be lower. A charged cell has a uniform background, and no correction, which would nearly cancel in a barrier.", "check_against_measurements": "The measured barriers were of guests and vacancies, mostly in silicon, all under 2.1 eV, and none of a halogen. RPA+ and CCSD(T) came no nearer than r²SCAN. The search can miss a lower form or path, which no later method would mend, and a measured barrier can include trapping or be along a harder direction.", "methods": [{"method": "r²SCAN", "program": "dft", "how": "Plane-wave PAW DFT, on the host's r²SCAN lattice, with the supercell fixed and all atoms free. Forms were relaxed from many starts and joined by climbing-image elastic bands, in r²SCAN at 420 eV, in 64 sites with 2×2×2 k-points. The search then went on from its low forms and hops in 216 sites with one mean-value k-point. In all it took 67 relaxations and 34 bands in r²SCAN. r²SCAN's barrier is from single points on the deciding structures, at 520 eV with 2×2×2 k-points. Those runs were made earlier, and aren't among the times below.", "known_error": "It missed 20 measured barriers in covalent semiconductors by 0.11 eV on average (at worst 0.75 too low).", "barrier_eV": 0.91}, {"method": "HSE06", "program": "dft", "how": "r²SCAN's value, plus the change from r²SCAN to HSE06 in self-consistent single points, in 64 sites at 520 eV with 2×2×2 k-points.", "known_error": "It missed 20 measured barriers in covalent semiconductors by 0.14 eV on average (at worst 0.76 too low).", "barrier_eV": 0.93}, {"method": "RPA+ on r²SCAN's orbitals", "program": "dft", "how": "r²SCAN's value, plus the change from r²SCAN to exact exchange with random-phase correlation and a local short-range correction, evaluated once on r²SCAN's orbitals. That is for the whole cell of 64 sites at 500 eV, without the cores' correlation, at the one k-point (½, ½, 0).", "known_error": "It missed 19 measured barriers in covalent semiconductors by 0.11 eV on average (at worst 0.78 too low). Another k-point moved its change by up to 0.24 eV in a test with a small gap, and by 0.03 or less in four others.", "barrier_eV": 0.93, "each_run_with_its_scf": ["15.7 minutes on 32 vCPUs, with 18 GiB", "14.0 minutes on 32 vCPUs, with 18 GiB"]}, {"method": "RPA+ on HSE06's orbitals", "program": "dft", "how": "HSE06's value, plus the change from HSE06 to exact exchange with random-phase correlation and a local short-range correction, evaluated once on HSE06's orbitals. That is for the whole cell of 64 sites at 500 eV, without the cores' correlation, at the one k-point (½, ½, 0).", "known_error": "It missed 20 measured barriers in covalent semiconductors by 0.11 eV on average (at worst 0.77 too low). Other k-points moved its change by up to 0.05 eV in five hops in Si and Ge.", "barrier_eV": 0.94, "each_run_with_its_scf": ["21.3 minutes on 32 vCPUs, with 23 GiB", "20.3 minutes on 32 vCPUs, with 23 GiB"]}, {"method": "CCSD(T) embedded in RPA+", "program": "dft", "how": "The value in RPA+ on HSE06's orbitals, plus the change when coupled cluster with singles, doubles and perturbative triples replaces it for 44 electrons on and around 1 F, 1 Si and 2 Ge, in the same cell and at the same k-point. It keeps about 8 to 11 virtual natural orbitals for each occupied one, with an MP2 correction for more. The rest of the crystal stays in RPA+.", "known_error": "It missed 20 measured barriers in covalent semiconductors by 0.11 eV on average (at worst 0.73 too low). A larger region or more virtual orbitals moved it by up to 0.03 eV in five simple closed-shell hops.", "doubts": ["Some of these results are doubtful; see the notes after them."], "barrier_eV": 0.92, "each_run_with_its_scf_and_rpa": ["40.3 minutes on 32 vCPUs, with 36 GiB", "40.2 minutes on 32 vCPUs, with 35 GiB"], "notes_on_the_results": {"doubts": ["The region's orbitals weren't clearly set apart from the rest in both structures, so the two regions may not be alike.", "The program warned of embedding_orbital_count_uncertain, as given below."]}}], "warnings_in_those_runs": {"correlation_precision": "With these settings, the correlated method runs partly below double precision.", "embedding_orbital_count_uncertain": "The ccsd_t region doesn't have a well-defined number of occupied orbitals, so its energy can jump between runs."}, "structures": {"about": "r²SCAN's places in the smaller cell, in Å, of the atoms near the change, at the minimum and then at the saddle, where like atoms are paired by nearness. The saddle needn't lie beside the minimum, so the arrows needn't show a single hop, and an atom's periodic image may be nearer to the guest than the place that is shown. A star marks CCSD(T)'s region.", "unit_cell_ang": [[5.545, 0.0, 0.0], [0.0, 5.545, 0.0], [0.0, 0.0, 5.545]], "supercell_ang": [[0.0, 0.0, 11.09], [11.09, 0.0, 0.0], [0.0, 11.09, 0.0]], "atoms": ["F* 0.00 0.00 0.00 → -0.77 0.85 0.84", "Si* 1.07 1.06 1.06 → 1.01 1.21 1.21", "Ge* -0.17 -0.17 2.71 → -0.06 -0.30 2.80", "Ge* -0.17 2.72 -0.18 → -0.06 2.80 -0.30", "Si -1.54 -1.55 1.26 → -1.54 -1.57 1.31", "Si -1.54 1.27 -1.55 → -1.54 1.31 -1.57", "Si 1.27 -1.55 -1.55 → 1.21 -1.53 -1.53", "Ge -2.92 -0.15 -0.15 → -2.90 -0.17 -0.18", "Ge 2.72 -0.17 -0.18 → 2.54 -0.11 -0.11", "Ge -0.14 -2.93 -0.15 → -0.17 -2.92 -0.13", "Ge -0.14 -0.15 -2.93 → -0.17 -0.13 -2.92", "Ge -2.91 2.62 2.61 → -2.85 2.58 2.57", "Si -1.54 4.04 1.23 → -1.51 4.03 1.17", "Si -1.54 1.24 4.04 → -1.51 1.18 4.02"]}, "run_times": ["r²SCAN single point, in the DFT code, 2 runs (65 atoms): 20 s each on 16 vCPUs (AMD EPYC).", "HSE06 single point, in the DFT code, 2 runs (65 atoms): 113 to 128 s each on 16 vCPUs (AMD EPYC).", "RPA+ single point on r²SCAN's orbitals, in the DFT code, 2 runs (65 atoms): 840 to 944 s each on 32 vCPUs (AMD EPYC).", "RPA+ single point on HSE06's orbitals, in the DFT code, 2 runs (65 atoms): 1,219 to 1,282 s each on 32 vCPUs (AMD EPYC).", "CCSD(T) within RPA+ single point on HSE06's orbitals, in the DFT code, 2 runs (65 atoms): 2,412 to 2,421 s each on 32 vCPUs (AMD EPYC)."]}